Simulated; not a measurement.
{"material": "Cm ScAl₃N₄(010) [wurtzite (11-20)] on Pnnm RuP₂(010)", "family": "junctions of semiconductors and insulators", "design": {"substrate": "RuP2", "film": "ScAl3N4", "fit": 1}, "method": "One abrupt interface between two stoichiometric slabs in vacuum, at 0 K, with the film strained to the substrate. Indices are on the axes of each space group's standard setting. Each crystal was relaxed beforehand in r²SCAN+rVV10 in VASP. The learned potential PET-MAD ranked its faces and endings, and with D3 chose the arrangement, and but for magnetic metals and some other magnets set the film's thinning and inner displacements and each slab's far face, which DFT holds as they are. r²SCAN+rVV10 in our DFT code (PAW, 480 eV, dipole correction) relaxed up to 6 Å on each side of the interface, and the same atoms of each slab alone, for up to three pairs of endings. The values are those of the pair with the highest work of separation less the cost of its two cuts, which is the potential's less what the bare slabs gain in DFT. Band edges are those of the unstrained bulk crystals in HSE06, plus any spin–orbit shift from r²SCAN in VASP, lined up by the atoms' potentials in each slab's middle, and followed to the interface along any field there.", "check_against_measurements": {"summary": "The valence offsets were compared with published measurements on 103 pairs, whatever face was measured, and the conduction offsets on 40, many of them derived from measured gaps. They were 0.91 and 0.93 eV off (root mean square). Half of the valence offsets were within 0.38 eV, but 19 missed by over 1 eV, and the worst by 3.9 eV. Sorted afterwards, those with a face that is said to be made neutral by a partly filled plane, or with a warning of a field, did no better than predicting no change, and those with a gap of over 6 eV were about 1.2 eV off. The work and the dipole are unchecked. About a fifth of the library was added after this comparison: most of its magnets, ordered alloys and semimetals, every crystal of over 24 atoms, and those with Pr, Nd or a noble gas.", "properties": {"valence offset": {"bar": "missed, with a mean error in a change of 0.92 eV, against a bar of 0.35 and 1.76 for predicting no change", "least_change_taken_as_resolved": "0.95 eV"}, "conduction offset": {"bar": "missed, with a mean error in a change of 0.70 eV, against a bar of 0.35 and 1.42 for predicting no change", "least_change_taken_as_resolved": "0.95 eV"}}}, "known_limit": "Our DFT code often warns that a k-mesh, which is shifted off Γ, lacks the crystal's symmetry. For 107 bulk crystals with that warning, the HSE06 gaps were within 0.1 eV of VASP's. Its effect on the slabs is untested.", "warnings": ["ScAl₃N₄ is a small ordered cell, which stands for a crystal whose mixed atoms are usually disordered. Its gap and band edges may differ from a random one's by a few tenths of an eV.", "Nothing tests how far the two crystals would react in time, or whether this interface could be grown. Other faces, endings or oxygen contents can give very different values."], "caution": "Some of these results are doubtful; see the notes after them.", "substrate": {"formula": "RuP2", "space_group": "Pnnm", "lattice_lengths_A": [5.105, 5.891, 2.889], "face": "(010)", "cells_in_the_ending": 1, "outer_planes_before_relaxing": "P, Ru at 0.7 Å, P at 1.5 Å, P at 2.9 Å", "on_the_relaxed_bare_face": "each element's outermost atom lies at a depth of 0.0 Å for P and 0.9 Å for Ru", "hse06_gap_eV": 1.05, "r2scan_rvv10_gap_without_spin_orbit_coupling_eV": 0.61, "spin_orbit_coupling_included": true, "bare_ionisation_energy_eV": 6.23, "bare_electron_affinity_eV": 5.18}, "film": {"formula": "ScAl3N4", "space_group": "Cm", "lattice_lengths_A": [11.554, 3.202, 5.592], "face": "(010)", "cells_in_the_ending": 1, "outer_planes_before_relaxing": "ScAl₃N₄, ScAl₃N₄ at 1.6 Å", "on_the_relaxed_bare_face": "each element's outermost atom lies at a depth of 0.0 Å for Sc, 0.1 Å for N and 0.5 Å for Al", "note": "The lattice lengths are the unstrained crystal's, and the bare levels the strained film's.", "hse06_gap_eV": 5.04, "r2scan_rvv10_gap_without_spin_orbit_coupling_eV": 4.23, "spin_orbit_coupling_included": false, "bare_ionisation_energy_eV": 6.08, "bare_electron_affinity_eV": 1.04}, "fit": "1 cell of ScAl₃N₄(010) on 4 of RuP₂(010), with [001] along [001], in 59.0 Å² and 192 atoms; the film is strained by +3.3% and +1.0% in the plane and −1.2% along its normal", "values": {"valence_offset_eV": -1.93, "conduction_offset_eV": 2.06, "work_of_separation_J_per_m2": 1.83, "shortest_distance_across_A": 1.71, "interface_dipole_eV": -2.08, "alignment": "straddling (type I), with the lower conduction edge in RuP₂ and the higher valence edge in RuP₂"}, "standard_errors": {}, "definitions": {"valence_offset_eV": "The film's valence edge less the substrate's.", "conduction_offset_eV": "The film's conduction edge less the substrate's.", "work_of_separation_J_per_m2": "The energy to part the interface into two relaxed slabs, with the film still strained.", "shortest_distance_across_A": "The shortest distance between an atom of the substrate and one of the film.", "interface_dipole_eV": "How far joining raises the film's levels against the substrate's, from where a common vacuum level puts them."}, "search": ["the learned potential PET-MAD, with D3's dispersion, relaxed 32 placings, and has a work of separation of 2.28 J/m² for this one", "RuP₂ ends, before relaxing and in one cell of its face, in P, Ru at 0.7 Å, P at 1.5 Å, P at 2.9 Å", "ScAl₃N₄ ends, before relaxing and in one cell of its face, in ScAl₃N₄, ScAl₃N₄ at 1.6 Å", "ScAl₃N₄'s indices are on its ordered cell's axes, and its (010) is the (11-20) face of its parent wurtzite"], "other_endings": [], "bonding": "shortest distance across 1.71 Å (N–P, the film's atom first); contacts within 1.17 times their covalent radii and 0.7 Å of both atoms' shortest: N–P 3.4 per nm² at 1.71–1.73 Å, N–Ru 1.7 per nm² at 2.29 Å, Al–P 3.4 per nm² at 2.31–2.32 Å, Al–Ru 6.8 per nm² at 2.72–3.00 Å, Sc–Ru 3.4 per nm² at 2.74–2.89 Å, Sc–P 1.7 per nm² at 2.97 Å", "structure": {"cell_A": [[5.778, 0.0, 0.0], [0.0, 10.209, 0.0], [0.0, 0.0, 56.0]], "symbols": "P Ru P P Ru P P Ru P P Ru P P Ru P P Ru P P Ru P P Ru P P Ru P P Ru P P Ru P P Ru P P Ru P P Ru P P Ru P P Ru P P Ru P P Ru P P Ru P P Ru P P Ru P P Ru P P Ru P P Ru P P Ru P P Ru P P Ru P P Ru P P Ru P P Ru P P Ru P P Ru P Sc Al Al Al N N N N Sc Al Al Al N N N N Sc Al Al Al N N N N Sc Al Al Al N N N N Sc Al Al Al N N N N Sc Al Al Al N N N N Sc Al Al Al N N N N Sc Al Al Al N N N N Sc Al Al Al N N N N Sc Al Al Al N N N N Sc Al Al Al N N N N Sc Al Al Al N N N N", "substrate_atoms": 96, "positions_from_the_learned_potential_A": [[5.78, 4.3, 7.43], [1.44, 2.59, 8.23], [0.0, 0.86, 8.88], [1.45, 3.39, 10.32], [0.0, 0.0, 11.09], [1.45, 1.72, 11.81], [0.0, 4.28, 13.27], [1.44, 2.55, 14.02], [0.0, 0.83, 14.76], [1.44, 3.38, 16.22], [0.0, 0.0, 16.96], [1.44, 1.72, 17.71], [0.0, 4.28, 19.17], [1.44, 2.55, 19.91], [0.0, 0.83, 20.65], [1.44, 3.38, 22.11], [0.0, 0.0, 22.86], [1.44, 1.72, 23.6], [5.78, 4.29, 25.06], [1.44, 2.56, 25.78], [5.77, 0.83, 26.55], [1.41, 3.45, 27.94], [0.01, 0.06, 28.71], [1.47, 1.82, 29.32], [5.78, 9.4, 7.43], [1.44, 7.69, 8.23], [0.0, 5.96, 8.88], [1.45, 8.49, 10.32], [0.0, 5.11, 11.09], [1.45, 6.82, 11.81], [0.0, 9.38, 13.27], [1.44, 7.66, 14.02], [0.0, 5.93, 14.76], [1.44, 8.48, 16.22], [0.0, 5.1, 16.96], [1.44, 6.83, 17.71], [0.0, 9.38, 19.17], [1.44, 7.66, 19.91], [0.0, 5.93, 20.65], [1.44, 8.48, 22.11], [0.0, 5.1, 22.86], [1.44, 6.83, 23.6], [5.77, 9.38, 25.07], [1.44, 7.67, 25.78], [5.78, 5.93, 26.55], [1.43, 8.57, 27.92], [5.77, 5.18, 28.71], [1.48, 6.93, 29.29], [2.89, 4.3, 7.43], [4.33, 2.59, 8.23], [2.89, 0.86, 8.88], [4.33, 3.39, 10.32], [2.89, 0.0, 11.09], [4.34, 1.72, 11.81], [2.89, 4.28, 13.27], [4.33, 2.55, 14.02], [2.89, 0.83, 14.76], [4.33, 3.38, 16.22], [2.89, 0.0, 16.96], [4.33, 1.72, 17.71], [2.89, 4.28, 19.17], [4.33, 2.55, 19.91], [2.89, 0.83, 20.65], [4.33, 3.38, 22.11], [2.89, 0.0, 22.86], [4.33, 1.72, 23.6], [2.89, 4.27, 25.05], [4.33, 2.55, 25.81], [2.9, 0.84, 26.48], [4.32, 3.43, 28.0], [2.85, 0.09, 28.61], [4.25, 1.73, 29.38], [2.89, 9.4, 7.43], [4.33, 7.69, 8.23], [2.89, 5.96, 8.88], [4.33, 8.49, 10.32], [2.89, 5.11, 11.09], [4.34, 6.82, 11.81], [2.89, 9.38, 13.27], [4.33, 7.66, 14.02], [2.89, 5.93, 14.76], [4.33, 8.48, 16.22], [2.89, 5.1, 16.96], [4.33, 6.83, 17.71], [2.89, 9.38, 19.17], [4.33, 7.66, 19.91], [2.89, 5.93, 20.65], [4.33, 8.48, 22.11], [2.89, 5.1, 22.86], [4.33, 6.83, 23.6], [2.89, 9.36, 25.04], [4.33, 7.64, 25.82], [2.89, 5.93, 26.53], [4.3, 8.53, 28.02], [2.87, 5.13, 28.67], [4.21, 6.79, 29.42], [1.33, 4.24, 48.57], [3.1, 6.56, 47.99], [1.62, 9.15, 48.11], [3.02, 1.54, 48.08], [3.24, 4.79, 48.26], [1.47, 7.34, 48.2], [3.15, 10.0, 48.47], [1.4, 2.31, 48.2], [4.3, 9.34, 46.94], [0.42, 1.61, 46.79], [4.26, 4.14, 46.83], [0.37, 6.71, 46.79], [0.54, 9.89, 46.79], [4.29, 2.16, 46.79], [0.24, 4.83, 46.92], [4.29, 7.24, 46.75], [1.38, 4.19, 45.29], [3.34, 6.64, 45.16], [1.43, 9.24, 45.2], [3.28, 1.6, 45.17], [3.41, 4.72, 45.2], [1.42, 7.25, 45.2], [3.2, 9.92, 45.27], [1.39, 2.1, 45.18], [4.29, 9.29, 43.64], [0.46, 1.53, 43.64], [4.32, 4.14, 43.64], [0.41, 6.7, 43.64], [0.54, 9.82, 43.64], [4.32, 2.14, 43.64], [0.29, 4.82, 43.64], [4.29, 7.19, 43.64], [1.4, 4.18, 42.06], [3.35, 6.64, 42.06], [1.43, 9.24, 42.06], [3.3, 1.6, 42.06], [3.43, 4.71, 42.06], [1.44, 7.25, 42.06], [3.18, 9.92, 42.06], [1.41, 2.08, 42.06], [4.29, 9.29, 40.48], [0.46, 1.53, 40.48], [4.32, 4.14, 40.48], [0.41, 6.7, 40.48], [0.54, 9.82, 40.48], [4.32, 2.14, 40.48], [0.29, 4.82, 40.48], [4.29, 7.19, 40.48], [1.4, 4.18, 38.9], [3.35, 6.64, 38.9], [1.43, 9.24, 38.9], [3.3, 1.6, 38.9], [3.43, 4.71, 38.9], [1.44, 7.25, 38.9], [3.18, 9.92, 38.9], [1.41, 2.08, 38.9], [4.29, 9.29, 37.32], [0.46, 1.53, 37.32], [4.32, 4.14, 37.32], [0.41, 6.7, 37.32], [0.54, 9.82, 37.32], [4.32, 2.14, 37.32], [0.29, 4.82, 37.32], [4.29, 7.19, 37.32], [1.4, 4.2, 35.73], [3.35, 6.64, 35.76], [1.44, 9.23, 35.76], [3.29, 1.6, 35.76], [3.43, 4.72, 35.73], [1.44, 7.24, 35.76], [3.19, 9.92, 35.7], [1.41, 2.1, 35.77], [4.27, 9.32, 34.09], [0.44, 1.53, 34.26], [4.31, 4.14, 34.16], [0.39, 6.7, 34.24], [0.52, 9.83, 34.22], [4.3, 2.14, 34.14], [0.29, 4.82, 34.11], [4.29, 7.21, 34.16], [1.37, 4.18, 32.48], [3.29, 6.64, 32.65], [1.35, 9.25, 32.61], [3.22, 1.59, 32.63], [3.38, 4.75, 32.58], [1.44, 7.27, 32.7], [3.09, 9.94, 32.48], [1.4, 2.12, 32.72], [4.13, 9.33, 30.84], [0.38, 1.48, 31.32], [4.29, 4.2, 31.05], [0.38, 6.69, 31.28], [0.25, 9.86, 31.22], [4.34, 2.25, 31.04], [0.21, 4.86, 30.96], [4.32, 7.23, 31.07]], "relaxed_positions_A": [[5.78, 4.3, 7.43], [1.44, 2.59, 8.23], [0.0, 0.86, 8.88], [1.45, 3.39, 10.32], [0.0, 0.0, 11.09], [1.45, 1.72, 11.81], [0.0, 4.28, 13.27], [1.44, 2.55, 14.02], [0.0, 0.83, 14.76], [1.44, 3.38, 16.22], [0.0, 0.0, 16.96], [1.44, 1.72, 17.71], [0.0, 4.28, 19.17], [1.44, 2.55, 19.91], [0.0, 0.83, 20.65], [1.44, 3.38, 22.11], [0.0, 0.0, 22.86], [1.44, 1.72, 23.6], [5.78, 4.28, 25.06], [1.44, 2.56, 25.78], [5.77, 0.82, 26.56], [1.42, 3.45, 27.97], [0.01, 0.03, 28.75], [1.49, 1.8, 29.34], [5.78, 9.4, 7.43], [1.44, 7.69, 8.23], [0.0, 5.96, 8.88], [1.45, 8.49, 10.32], [0.0, 5.11, 11.09], [1.45, 6.82, 11.81], [0.0, 9.38, 13.27], [1.44, 7.66, 14.02], [0.0, 5.93, 14.76], [1.44, 8.48, 16.22], [0.0, 5.1, 16.96], [1.44, 6.83, 17.71], [0.0, 9.38, 19.17], [1.44, 7.66, 19.91], [0.0, 5.93, 20.65], [1.44, 8.48, 22.11], [0.0, 5.1, 22.86], [1.44, 6.83, 23.6], [5.77, 9.36, 25.06], [1.44, 7.67, 25.78], [5.78, 5.92, 26.57], [1.45, 8.54, 27.93], [5.78, 5.17, 28.74], [1.53, 6.89, 29.32], [2.89, 4.3, 7.43], [4.33, 2.59, 8.23], [2.89, 0.86, 8.88], [4.33, 3.39, 10.32], [2.89, 0.0, 11.09], [4.34, 1.72, 11.81], [2.89, 4.28, 13.27], [4.33, 2.55, 14.02], [2.89, 0.83, 14.76], [4.33, 3.38, 16.22], [2.89, 0.0, 16.96], [4.33, 1.72, 17.71], [2.89, 4.28, 19.17], [4.33, 2.55, 19.91], [2.89, 0.83, 20.65], [4.33, 3.38, 22.11], [2.89, 0.0, 22.86], [4.33, 1.72, 23.6], [2.9, 4.27, 25.04], [4.34, 2.54, 25.81], [2.89, 0.83, 26.48], [4.35, 3.41, 28.03], [2.88, 0.07, 28.64], [4.24, 1.71, 29.44], [2.89, 9.4, 7.43], [4.33, 7.69, 8.23], [2.89, 5.96, 8.88], [4.33, 8.49, 10.32], [2.89, 5.11, 11.09], [4.34, 6.82, 11.81], [2.89, 9.38, 13.27], [4.33, 7.66, 14.02], [2.89, 5.93, 14.76], [4.33, 8.48, 16.22], [2.89, 5.1, 16.96], [4.33, 6.83, 17.71], [2.89, 9.38, 19.17], [4.33, 7.66, 19.91], [2.89, 5.93, 20.65], [4.33, 8.48, 22.11], [2.89, 5.1, 22.86], [4.33, 6.83, 23.6], [2.9, 9.35, 25.03], [4.33, 7.63, 25.82], [2.89, 5.91, 26.54], [4.3, 8.52, 28.05], [2.97, 5.08, 28.73], [4.18, 6.78, 29.49], [1.36, 4.19, 48.62], [3.13, 6.51, 48.05], [1.64, 9.1, 48.16], [3.05, 1.49, 48.13], [3.27, 4.74, 48.32], [1.5, 7.29, 48.26], [3.18, 9.95, 48.52], [1.43, 2.26, 48.25], [4.33, 9.29, 46.99], [0.45, 1.56, 46.85], [4.28, 4.1, 46.89], [0.4, 6.66, 46.85], [0.57, 9.84, 46.85], [4.31, 2.11, 46.84], [0.27, 4.78, 46.97], [4.32, 7.19, 46.81], [1.4, 4.15, 45.34], [3.36, 6.59, 45.22], [1.46, 9.2, 45.25], [3.3, 1.56, 45.23], [3.44, 4.67, 45.26], [1.45, 7.2, 45.26], [3.22, 9.87, 45.33], [1.41, 2.05, 45.24], [4.32, 9.24, 43.7], [0.49, 1.48, 43.7], [4.35, 4.09, 43.7], [0.44, 6.65, 43.7], [0.57, 9.77, 43.7], [4.35, 2.09, 43.7], [0.32, 4.77, 43.7], [4.32, 7.14, 43.7], [1.43, 4.13, 42.12], [3.38, 6.59, 42.12], [1.46, 9.19, 42.12], [3.33, 1.55, 42.11], [3.46, 4.66, 42.12], [1.46, 7.2, 42.12], [3.21, 9.87, 42.12], [1.43, 2.04, 42.12], [4.32, 9.24, 40.54], [0.49, 1.48, 40.53], [4.35, 4.09, 40.53], [0.44, 6.65, 40.53], [0.57, 9.77, 40.53], [4.35, 2.09, 40.53], [0.32, 4.77, 40.54], [4.32, 7.14, 40.53], [1.43, 4.13, 38.95], [3.38, 6.59, 38.95], [1.46, 9.19, 38.95], [3.33, 1.55, 38.95], [3.46, 4.66, 38.95], [1.46, 7.2, 38.95], [3.21, 9.87, 38.95], [1.43, 2.04, 38.95], [4.32, 9.24, 37.37], [0.49, 1.48, 37.37], [4.35, 4.09, 37.37], [0.44, 6.65, 37.37], [0.57, 9.77, 37.37], [4.35, 2.09, 37.37], [0.32, 4.77, 37.37], [4.32, 7.14, 37.37], [1.42, 4.16, 35.75], [3.37, 6.59, 35.8], [1.45, 9.18, 35.81], [3.31, 1.55, 35.8], [3.45, 4.68, 35.8], [1.45, 7.19, 35.81], [3.21, 9.86, 35.77], [1.43, 2.07, 35.83], [4.29, 9.29, 34.13], [0.47, 1.49, 34.3], [4.32, 4.09, 34.2], [0.4, 6.65, 34.27], [0.53, 9.79, 34.28], [4.32, 2.09, 34.2], [0.3, 4.77, 34.16], [4.3, 7.19, 34.21], [1.34, 4.16, 32.46], [3.29, 6.6, 32.7], [1.35, 9.2, 32.65], [3.23, 1.57, 32.66], [3.36, 4.71, 32.68], [1.43, 7.24, 32.74], [3.09, 9.91, 32.55], [1.4, 2.09, 32.77], [4.1, 9.32, 30.9], [0.39, 1.46, 31.36], [4.15, 4.21, 31.02], [0.37, 6.65, 31.3], [0.22, 9.84, 31.29], [4.36, 2.21, 31.09], [0.11, 4.83, 31.01], [4.32, 7.23, 31.14]], "largest_force_eV_per_A": 0.054}, "notes_on_the_results": {"warnings": ["The joined cell has next to no gap in r²SCAN, so the offsets depend on how the states there are filled."]}, "run_times": ["structure search with the learned potential PET-MAD and D3 (192 atoms): 472 s on 16 vCPUs (AMD EPYC).", "r²SCAN+rVV10 potentials and edges of a bulk crystal in our DFT code, 2 runs (6 to 8 atoms): 4 to 6 s each on 16 vCPUs (AMD EPYC).", "HSE06 band edges of a bulk crystal in our DFT code, 2 runs (6 to 8 atoms): 5 to 8 s each on 16 vCPUs (AMD EPYC).", "r²SCAN+rVV10 relaxation of a slab in our DFT code, 3 runs (96 to 192 atoms): 98 to 1,983 s each on 16 vCPUs (Intel Xeon).", "r²SCAN+rVV10 single point of a slab in our DFT code, 3 runs (96 to 192 atoms): 50 to 307 s each on 16 vCPUs (Intel Xeon)."]}